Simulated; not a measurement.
{"material": "Fm-3m Cu(100) on Pnnm FeP₂(101)", "family": "metals on semiconductors and insulators", "design": {"substrate": "FeP2", "film": "Cu", "fit": 1}, "method": "One abrupt interface between two stoichiometric slabs in vacuum, at 0 K, with the film strained to the substrate. Indices are on the axes of each space group's standard setting. Each crystal was relaxed beforehand in r²SCAN+rVV10 in VASP. The learned potential PET-MAD ranked its faces and endings, and with D3 chose the arrangement, and but for magnetic metals and some other magnets set the film's thinning and inner displacements and each slab's far face, which DFT holds as they are. r²SCAN+rVV10 in our DFT code (PAW, 480 eV, dipole correction) relaxed up to 6 Å on each side of the interface, and the same atoms of each slab alone, for up to three pairs of endings. The values are those of the pair with the highest work of separation less the cost of its two cuts, which is the potential's less what the bare slabs gain in DFT. Band edges are those of the unstrained bulk crystals in HSE06, plus any spin–orbit shift from r²SCAN in VASP, lined up by the atoms' potentials in each slab's middle, and followed to the interface along any field there.", "check_against_measurements": {"summary": "The barriers were compared with published measurements on 249 pairs, whatever face was measured and with a pair's two barriers related by its measured gap, and were 0.45 eV off for electrons and 0.53 for holes (root mean square), with the largest misses on wide gaps. Their differences between two substrates under one metal beat predicting none, though for electrons only narrowly without the gaps of over 5 eV, but those between two metals on one substrate didn't: they were 0.44 eV off against 0.38, though 70% of those measured at 0.2 eV or more had the right sign. The works were compared with those of 62 pairs, mostly from liquid drops on ceramics or glass and then raised by 28% (the median by which the solid metals' calculated surface energies exceed their liquids' measured surface tensions), and were 0.76 J/m² too high on average, most of all on nitrides, SiC and diamond, and their differences were worse than predicting none (1.04 against 0.54 J/m²). The dipole is unchecked. Where two metals' barriers were calculated to differ by 0.65 eV or more, the measured difference was typically a third of that, so a ranking of metals is the calculation's, and may not hold in real contacts. The 25 electron barriers that were calculated at 0.6 eV or less, with 1.5 eV or more for holes, were 0.5 eV too low on average. About a fifth of the library was added after this comparison: most of its magnets, ordered alloys and semimetals, every crystal of over 24 atoms, and those with Pr, Nd or a noble gas. Eleven electron barriers with those metals, seven of them Cr's, were then 0.77 eV off, or 0.43 without Cr on BN, which was 2.2 eV too low. Three more were stopped unfinished.", "properties": {"electron barrier": {"bar": "missed, with an error in a change of substrate of 0.63 eV, against a bar of 0.40 and 1.31 for predicting no change", "least_change_taken_as_resolved": "0.65 eV"}, "hole barrier": {"bar": "missed, with an error in a change of substrate of 0.80 eV, against a bar of 0.40 and 1.71 for predicting no change", "least_change_taken_as_resolved": "0.8 eV"}}, "failed": {"a barrier's change between two metals on one substrate": "an error of 0.44 eV, against a bar of 0.40 and 0.38 for predicting no change", "work of separation": "an error in a change of 1.04 J/m², against a bar of 0.45 and 0.54 for predicting no change"}}, "warnings": ["Nothing tests how far the two crystals would react in time, or whether this interface could be grown. Other faces, endings or oxygen contents can give very different values."], "caution": "Some of these results are doubtful; see the notes after them.", "substrate": {"formula": "FeP2", "space_group": "Pnnm", "lattice_lengths_A": [4.918, 5.621, 2.711], "face": "(101)", "cells_in_the_ending": 1, "outer_planes_before_relaxing": "P₂, Fe₂ at 0.4 Å, P₂ at 0.8 Å, P₂ at 2.4 Å", "on_the_relaxed_bare_face": "each element's outermost atom lies at a depth of 0.0 Å for P and 0.3 Å for Fe", "hse06_gap_eV": 1.61, "r2scan_rvv10_gap_without_spin_orbit_coupling_eV": 0.68, "spin_orbit_coupling_included": false, "bare_ionisation_energy_eV": 5.76, "bare_electron_affinity_eV": 4.15}, "film": {"formula": "Cu", "space_group": "Fm-3m", "lattice_lengths_A": [3.569, 3.569, 3.569], "face": "(100)", "cells_in_the_ending": 1, "outer_planes_before_relaxing": "Cu, Cu at 1.8 Å", "note": "The lattice lengths are the unstrained crystal's, and the bare levels the strained film's.", "bare_work_function_eV": 4.59}, "fit": "5 cells of Cu(100) on 1 of FeP₂(101), with [031] along [10-1], in 31.6 Å² and 95 atoms; the film is strained by −0.4% and −0.5% in the plane and +0.7% along its normal", "values": {"electron_barrier_eV": 0.88, "hole_barrier_eV": 0.74, "work_of_separation_J_per_m2": 3.08, "shortest_distance_across_A": 2.27, "interface_dipole_eV": -0.44}, "standard_errors": {}, "definitions": {"electron_barrier_eV": "The substrate's conduction edge less the Fermi level.", "hole_barrier_eV": "The Fermi level less the substrate's valence edge.", "work_of_separation_J_per_m2": "The energy to part the interface into two relaxed slabs, with the film still strained.", "shortest_distance_across_A": "The shortest distance between an atom of the substrate and one of the film.", "interface_dipole_eV": "How far joining raises the film's levels against the substrate's, from where a common vacuum level puts them."}, "search": ["the learned potential PET-MAD, with D3's dispersion, relaxed 32 placings, and has a work of separation of 3.25 J/m² for this one", "FeP₂ ends, before relaxing and in one cell of its face, in P₂, Fe₂ at 0.4 Å, P₂ at 0.8 Å, P₂ at 2.4 Å"], "other_endings": [], "bonding": "shortest distance across 2.27 Å (Cu–P, the film's atom first); contacts within 1.17 times their covalent radii and 0.7 Å of both atoms' shortest: Cu–P 25.3 per nm² at 2.27–2.62 Å, Cu–Fe 19.0 per nm² at 2.43–2.94 Å", "structure": {"cell_A": [[5.616, 0.0, 0.0], [0.0, 5.621, 0.0], [0.0, 0.0, 48.0]], "symbols": "P P Fe Fe P P P P Fe Fe P P P P Fe Fe P P P P Fe Fe P P P P Fe Fe P P P P Fe Fe P P P P Fe Fe P P P P Fe Fe P P P P Fe Fe P P P P Fe Fe P P Cu Cu Cu Cu Cu Cu Cu Cu Cu Cu Cu Cu Cu Cu Cu Cu Cu Cu Cu Cu Cu Cu Cu Cu Cu Cu Cu Cu Cu Cu Cu Cu Cu Cu Cu", "substrate_atoms": 60, "positions_from_the_learned_potential_A": [[5.4, 3.59, 6.85], [2.59, 4.85, 6.84], [0.58, 5.57, 7.19], [3.39, 2.87, 7.19], [1.34, 2.06, 7.33], [4.14, 0.76, 7.33], [4.11, 3.54, 9.09], [1.31, 4.9, 9.08], [4.84, 0.01, 9.49], [2.03, 2.8, 9.49], [5.6, 2.06, 9.87], [2.79, 0.75, 9.87], [2.81, 3.55, 11.43], [5.62, 4.89, 11.43], [3.54, 0.0, 11.84], [0.74, 2.81, 11.84], [4.28, 2.08, 12.24], [1.47, 0.73, 12.24], [1.5, 3.55, 13.81], [4.31, 4.89, 13.81], [2.24, 0.0, 14.21], [5.04, 2.81, 14.21], [2.97, 2.08, 14.62], [0.16, 0.73, 14.62], [0.19, 3.55, 16.18], [3.0, 4.89, 16.18], [0.93, 0.0, 16.59], [3.73, 2.81, 16.59], [1.66, 2.08, 16.99], [4.47, 0.73, 16.99], [4.5, 3.55, 18.55], [1.69, 4.89, 18.55], [5.23, 0.0, 18.96], [2.43, 2.81, 18.96], [0.35, 2.08, 19.36], [3.16, 0.73, 19.36], [3.19, 3.55, 20.93], [0.38, 4.89, 20.93], [3.93, 0.0, 21.33], [1.12, 2.81, 21.33], [4.66, 2.08, 21.74], [1.85, 0.73, 21.74], [1.88, 3.55, 23.3], [4.69, 4.89, 23.3], [2.62, 0.0, 23.71], [5.42, 2.81, 23.71], [3.36, 2.08, 24.12], [0.55, 0.73, 24.11], [0.58, 3.55, 25.66], [3.39, 4.88, 25.66], [1.33, 5.61, 26.05], [4.14, 2.81, 26.05], [2.07, 2.09, 26.47], [4.88, 0.73, 26.46], [4.84, 3.56, 28.13], [2.04, 4.87, 28.13], [5.58, 5.61, 28.37], [2.79, 2.81, 28.4], [0.73, 2.05, 28.84], [3.54, 0.76, 28.72], [4.73, 2.88, 41.16], [4.17, 1.19, 39.43], [4.74, 2.88, 37.64], [4.17, 1.19, 35.87], [4.73, 2.88, 34.12], [4.16, 1.2, 32.38], [4.7, 2.89, 30.48], [0.24, 0.63, 41.16], [5.3, 4.56, 39.43], [0.24, 0.63, 37.64], [5.3, 4.56, 35.87], [0.25, 0.63, 34.1], [5.32, 4.54, 32.33], [0.23, 0.65, 30.68], [2.49, 1.75, 41.16], [1.93, 0.06, 39.43], [2.49, 1.75, 37.64], [1.93, 0.07, 35.87], [2.48, 1.75, 34.11], [1.94, 0.03, 32.34], [2.49, 1.74, 30.62], [3.61, 5.12, 41.16], [3.05, 3.44, 39.43], [3.61, 5.13, 37.64], [3.05, 3.44, 35.87], [3.62, 5.12, 34.11], [3.04, 3.45, 32.32], [3.66, 5.09, 30.57], [1.36, 4.0, 41.16], [0.8, 2.31, 39.43], [1.37, 4.0, 37.64], [0.8, 2.31, 35.87], [1.37, 4.0, 34.12], [0.8, 2.35, 32.34], [1.36, 4.03, 30.36]], "relaxed_positions_A": [[5.4, 3.59, 6.85], [2.59, 4.85, 6.84], [0.58, 5.57, 7.19], [3.39, 2.87, 7.19], [1.34, 2.06, 7.33], [4.14, 0.76, 7.33], [4.11, 3.54, 9.09], [1.31, 4.9, 9.08], [4.84, 0.01, 9.49], [2.03, 2.8, 9.49], [5.6, 2.06, 9.87], [2.79, 0.75, 9.87], [2.81, 3.55, 11.43], [5.62, 4.89, 11.43], [3.54, 0.0, 11.84], [0.74, 2.81, 11.84], [4.28, 2.08, 12.24], [1.47, 0.73, 12.24], [1.5, 3.55, 13.81], [4.31, 4.89, 13.81], [2.24, 0.0, 14.21], [5.04, 2.81, 14.21], [2.97, 2.08, 14.62], [0.16, 0.73, 14.62], [0.19, 3.55, 16.18], [3.0, 4.89, 16.18], [0.93, 0.0, 16.59], [3.73, 2.81, 16.59], [1.66, 2.08, 16.99], [4.47, 0.73, 16.99], [4.5, 3.55, 18.55], [1.69, 4.89, 18.55], [5.23, 0.0, 18.96], [2.43, 2.81, 18.96], [0.35, 2.08, 19.36], [3.16, 0.73, 19.36], [3.19, 3.55, 20.93], [0.38, 4.89, 20.93], [3.93, 0.0, 21.33], [1.12, 2.81, 21.33], [4.66, 2.08, 21.74], [1.85, 0.73, 21.74], [1.88, 3.55, 23.3], [4.69, 4.89, 23.3], [2.62, 0.0, 23.71], [5.42, 2.81, 23.71], [3.36, 2.08, 24.12], [0.55, 0.73, 24.11], [0.57, 3.55, 25.67], [3.38, 4.88, 25.67], [1.31, 5.61, 26.09], [4.12, 2.81, 26.09], [2.05, 2.08, 26.47], [4.86, 0.74, 26.46], [4.79, 3.57, 28.13], [1.98, 4.86, 28.14], [5.54, 5.62, 28.42], [2.75, 2.79, 28.42], [0.7, 2.05, 28.87], [3.5, 0.75, 28.75], [4.76, 2.89, 41.25], [4.2, 1.21, 39.52], [4.76, 2.89, 37.74], [4.2, 1.21, 35.97], [4.76, 2.9, 34.19], [4.19, 1.22, 32.42], [4.72, 2.91, 30.51], [0.27, 0.64, 41.25], [5.32, 4.58, 39.52], [0.27, 0.64, 37.74], [5.32, 4.58, 35.97], [0.27, 0.65, 34.17], [5.35, 4.56, 32.38], [0.27, 0.66, 30.73], [2.51, 1.77, 41.25], [1.95, 0.08, 39.52], [2.52, 1.77, 37.74], [1.96, 0.08, 35.97], [2.5, 1.77, 34.17], [1.97, 0.05, 32.39], [2.5, 1.76, 30.66], [3.64, 5.14, 41.25], [3.08, 3.45, 39.52], [3.64, 5.14, 37.74], [3.08, 3.45, 35.97], [3.65, 5.13, 34.18], [3.08, 3.46, 32.37], [3.7, 5.1, 30.62], [1.39, 4.02, 41.25], [0.83, 2.33, 39.52], [1.39, 4.02, 37.74], [0.83, 2.33, 35.97], [1.4, 4.02, 34.19], [0.82, 2.37, 32.39], [1.4, 4.05, 30.41]], "largest_force_eV_per_A": 0.058}, "notes_on_the_results": {"known_limit": "Against measurements of liquid metals on crystals with a gap, this method's works of separation did worse than predicting no change. They are those of ideal, clean faces, and can be many times the measured ones, above all on diamond, SiC and nitrides. ", "warnings": ["Alone, the slab of FeP₂ has states deep in its gap, as a face that isn't fully reconstructed does. Its bare levels, the dipole and the work may therefore be far from a real surface's, and so may the line-up where the crystals hardly bond."]}, "run_times": ["structure search with the learned potential PET-MAD and D3 (95 atoms): 164 s on 16 vCPUs (AMD EPYC).", "r²SCAN+rVV10 potentials and edges of a bulk crystal in our DFT code (6 atoms): 7 s on 16 vCPUs (AMD EPYC).", "HSE06 band edges of a bulk crystal in our DFT code (6 atoms): 6 s on 16 vCPUs (AMD EPYC).", "r²SCAN+rVV10 relaxation of a slab in our DFT code, 3 runs (35 to 95 atoms): 62 to 401 s each on 16 vCPUs (AMD EPYC, Intel Xeon).", "r²SCAN+rVV10 single point of a slab in our DFT code, 3 runs (35 to 95 atoms): 54 to 203 s each on 16 vCPUs (AMD EPYC)."]}